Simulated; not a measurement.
{"formula": "InSnF7", "space_group": "P2_1/c", "property": "elastic stiffness", "method": {"name": "r²SCAN, from the stresses under strains of about 1% with the atoms relaxed, at 0 K", "program": "dft", "known_error": "In our tests of r²SCAN on semiconductors and insulators without moments, the bulk modulus was typically 6% from the measured one (167 crystals), and the shear modulus 4%, mostly too high (57)."}, "notes": ["The constants are the independent ones, in Voigt's notation, with x along a and y in the plane of a and b.", "The first three moduli are a polycrystal's, as Hill's means of Reuss's and Voigt's bounds, and they give the sound speeds and the Debye temperature. The hydrostatic bulk modulus is a single crystal's, in the limit of zero pressure. The minimum conductivity is Cahill's estimate of what vibrations alone would carry in the same solid fully disordered, at high temperature, and isn't the crystal's.", "An elastically stable crystal can still have unstable vibrations.", "The values leave out spin–orbit coupling.", "The remaining notes are on the crystal's structure and ground state.", "The gap of a halide in r²SCAN is typically 25 to 35% too narrow, by our tests."], "structure": {"cell": {"a": 8.558, "b": 5.397, "c": 11.665, "beta": 117}, "sites": [["In", "4e", 0.1848, 0.2394, 0.2654], ["Sn", "4e", 0.2699, 0.738, 0.043], ["F", "4e", 0.0136, 0.7449, 0.9478], ["F", "4e", 0.0337, 0.5909, 0.7325], ["F", "4e", 0.26, 0.5368, 0.182], ["F", "4e", 0.2632, 0.0775, 0.4539], ["F", "4e", 0.2796, 0.0262, 0.1497], ["F", "4e", 0.2933, 0.5543, 0.4141], ["F", "4e", 0.4737, 0.2086, 0.3647]], "relaxed_in": "r²SCAN", "starting_structure": "a guess, made by putting other elements into another crystal's structure, and relaxing or resizing it with learned potentials"}, "values": {"bulk_modulus_GPa": 58.9, "shear_modulus_GPa": 37.9, "young_modulus_GPa": 93.7, "poisson_ratio": 0.24, "elastically_stable": true, "elastic_constants_GPa": {"C11": 96.1, "C12": 23.4, "C13": 50.4, "C22": 87.1, "C23": 52.1, "C33": 130, "C44": 57.3, "C55": 48.1, "C66": 42.4, "C15": 9.4, "C25": -24.1, "C35": -9.6, "C46": -17.5}, "density_g_per_cm3": 5.07, "hydrostatic_bulk_modulus_GPa": 55.1, "bulk_modulus_bounds_GPa": [55.1, 62.8], "shear_modulus_bounds_GPa": [33.8, 42.1], "universal_anisotropy_index": 1.4, "bulk_over_shear_modulus": 1.55, "young_moduli_along_x_y_z_GPa": [71.6, 56.5, 84.1], "linear_compressibilities_along_x_y_z_per_TPa": [6.92, 9.9, 1.33], "longitudinal_sound_speed_km_per_s": 4.65, "transverse_sound_speed_km_per_s": 2.74, "mean_sound_speed_km_per_s": 3.03, "debye_temperature_K": 381, "minimum_lattice_thermal_conductivity_W_per_m_K": 1.0}, "ground_state": {"method": "r²SCAN", "program": "dft", "energy_above_hull_meV_per_atom": 0, "magnetic_order": "none"}, "run_times": {"this_property": ["r²SCAN relaxation in a fixed cell for the elastic constants, 9 runs (36 atoms, 36 k-points): from 20 s to 76 s (both of those: 5 steps) on 16 vCPUs, summing to 6.2 min."]}}